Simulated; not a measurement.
{"formula": "K2EuBr4", "space_group": "Pbam", "property": "magnetic ground state among collinear orders", "method": {"name": "r²SCAN+rVV10", "program": "dft", "known_error": "On compounds whose moments are Eu's in our tests, it told rightly whether a magnet has a net moment or is an antiferromagnet in 40 of 65, gave a net moment to 25 of the 51 antiferromagnets, and gave moments to all 6 that have no magnetic order. Its competing phases and elements may have used any of our builds. Put on one zero, their energies agreed within 0.13 meV per atom in nine of ten, but about one magnetic run in fifty ended in another state."}, "notes": ["The moments are spins alone, and a site's is that within a sphere whose radius is about 0.4 of its atom's shortest bond.", "r²SCAN can make the volume of a compound of divalent Eu 5% too small.", "r²SCAN puts europium's filled 4f states too high, so the real gap may be much wider than r²SCAN's."], "caution": "Some of these results are doubtful; see the notes after them.", "structure": {"cell": {"a": 8.111, "b": 13.226, "c": 4.579}, "sites": [["K", "4g", 0.0849, 0.3174, 0], ["Eu", "2b", 0, 0, 0.5], ["Br", "4g", 0.2356, 0.0486, 0], ["Br", "4h", 0.1357, 0.7912, 0.5]], "relaxed_in": "r²SCAN+rVV10", "starting_structure": "a guess, made by putting other elements into another crystal's structure, and relaxing or resizing it with learned potentials"}, "values": {"magnetic_order": "ferromagnetic", "kind_of_order_is_decided_in_this_method": false, "net_moment_μB_per_formula_unit": 7.0, "magnetisation_T": 0.33, "site_moments_μB": {"Eu": 6.89}, "list_of_orders": [{"order": "parallel spins", "energy_meV_per_magnetic_atom": 0}, {"order": "spins opposed in none of the Eu–Eu pairs at 4.58 Å and half at 7.76 Å", "energy_meV_per_magnetic_atom": 0.1}, {"order": "spins opposed in none of the Eu–Eu pairs at 4.58 Å and all at 7.76 Å", "energy_meV_per_magnetic_atom": 0.2}, {"order": "spins opposed in all of the Eu–Eu pairs at 4.58 Å and none at 7.76 Å", "energy_meV_per_magnetic_atom": 1.8}]}, "ground_state": {"method": "r²SCAN+rVV10", "program": "dft", "energy_above_hull_meV_per_atom": 16}, "notes_on_the_results": {"notes": ["By their coarse meshes of k-points, the list's energies can be several meV off.", "The magnetic order is undecided, since the lowest states are too close to rank with confidence. One of them has opposed spins and no net moment, and the values are for another.", "This is the lowest state found from seven collinear starts. The list's distances and energies, per Eu, are from rougher runs with fewer k-points, on the structure relaxed from parallel spins. With the full k-points, and relaxed only where that promised a gain, the best other state of short period (spins opposed in none of the pairs at 4.58 Å and all at 7.76 Å) lies 0.2 meV per Eu higher. An order that turns over less often, as with two layers up and two down, or unevenly, as with one spin in four, lies closer to parallel spins, at +0.1 meV per Eu with the full k-points, but isn't counted as the best other state. The gap depends on the order: in r²SCAN+rVV10 and on the same k-points, another state, with opposed spins and no net moment, has a gap that is 0.08 eV wider. The list leaves out further states, from +1.8 up."]}}